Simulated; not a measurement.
{"formula": "Ta6O13", "space_group": "C2/m", "property": "plasma frequency and Fermi velocity", "method": {"name": "r²SCAN", "program": "The DFT code and BoltzTraP2 26.3.1", "known_error": "In our tests on 28 metals, its plasma frequencies missed the measured ones by 13% in the median and were mostly too high, most of all in the magnets Fe and FeSn, at 1.7 and 2.6 times the measured."}, "notes": ["BoltzTraP2 interpolated the bands from 624 irreducible k-points. The sums over the Fermi surface are at 300 K, without spin–orbit coupling. The plasma frequency is Drude's, unscreened. All electrons are taken to have one mean free path λ, which isn't calculated. Correlations that make electrons heavier are left out."], "values": {"plasma_frequency_eV": 2.8, "rms_fermi_velocity_1e5_m_per_s": 3.55, "resistivity_times_mean_free_path_1e-16_ohm_m2": 25.7, "lowest_plasma_frequency_eV": 0.73, "highest_plasma_frequency_eV": 4.28, "resistivity_times_mean_free_path_along_best_axis_1e-16_ohm_m2": 11.9, "resistivity_times_mean_free_path_along_worst_axis_1e-16_ohm_m2": 184}, "structure": {"cell": {"a": 12.202, "b": 4.027, "c": 10.54, "beta": 99.92}, "sites": [["Ta", "4i", 0.0951, 0, 0.6262], ["Ta", "4i", 0.1526, 0, 0.9933], ["Ta", "4i", 0.2263, 0, 0.3638], ["O", "2a", 0, 0, 0], ["O", "4i", 0.0725, 0, 0.4204], ["O", "4i", 0.1251, 0, 0.8065], ["O", "4i", 0.1829, 0, 0.1919], ["O", "4i", 0.2632, 0, 0.5896], ["O", "4i", 0.3275, 0, 0.0012], ["O", "4i", 0.401, 0, 0.3804]], "relaxed_in": "r²SCAN", "starting_structure": "a guess, made by putting other elements into another crystal's structure, and relaxing or resizing it with learned potentials"}, "ground_state": {"method": "r²SCAN", "program": "dft", "energy_above_hull_meV_per_atom": 99, "magnetic_order": "none"}, "notes_on_the_results": {"notes": ["The plasma frequency is 4.28 eV along b, 2.16 along a and 0.73 normal to the ab plane, with a root mean square of 2.80. On their own k-mesh, these sums have 0.32 states per eV and atom at the Fermi level.", "The resistivity times λ is 11.9 × 10⁻¹⁶ Ω m² along b, 36.8 along a and 184 normal to the ab plane, with a harmonic mean of 25.7."]}, "run_times": {"this_property": ["r²SCAN single point with band energies, 5 runs (19 atoms, 200 k-points): from 17 s (bands at 111 k-points) to 42 s (bands at 320 k-points) on 16 vCPUs, summing to 2.4 min.", "BoltzTraP2, band interpolation and Boltzmann transport, 3 runs (19 atoms, 6 bands): from 3 s (257 irreducible k-points) to 4 s (624 irreducible k-points) on 4 vCPUs (AMD EPYC), summing to 11 s.", "Together these used 39 vCPU-minutes."]}}